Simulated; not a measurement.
{"series": "O replaced by 2 X (3.1 per nm², or 2/3 for each (1×1) cell of the unreconstructed face), on bare rutile SnO₂(110)", "what_changes": "the halogen X", "about": "These values are gathered from the members' own records, and the series may have further members that aren't given here. A pair of members is compared in the methods that have both. The methods disagree on it if two put it in opposite orders, each by more than any stated margin, and it's otherwise too close to tell if one is within that margin. Signs are counted likewise. A percentage is null where the mean size is within the margin. Agreement between methods doesn't show that they're right.", "quantities": [{"quantity": "the mean energy of O(surface) + 2 HX(g) → 2 X(surface) + H₂O(g), in eV", "methods_and_checks": ["r²SCAN+rVV10, on the lowest structures that a search on learned potentials and DFT's relaxations found. A mean or a change counts from the starting surface. RPBE, rev-vdW-DF2 and HSE06 are single points on the r²SCAN+rVV10 structures and lattice, and of those only rev-vdW-DF2 has dispersion. The cell keeps the untreated lattice, so a modified layer can be strained. Energies have no zero-point, thermal or spin–orbit terms, and none is a barrier. These values haven't been checked against measurements."], "members": [{"member": "F", "note": "The added atoms lie on the surface, and break none of its back bonds.", "r²SCAN+rVV10": -2.03, "RPBE": -1.35, "rev-vdW-DF2": -1.64, "HSE06": -1.74}, {"member": "Cl", "note": "The added atoms lie on the surface, and break none of its back bonds.", "r²SCAN+rVV10": -2.09, "RPBE": -1.11, "rev-vdW-DF2": -1.79, "HSE06": -1.75}, {"member": "Br", "note": "The added atoms lie on the surface, and break none of its back bonds.", "r²SCAN+rVV10": -2.22, "RPBE": -1.12, "rev-vdW-DF2": -1.92, "HSE06": -1.82}], "agreement": {"margin": 0.03, "all methods": {"on_each_member's_sign": {"agree": 3, "disagree": 0}, "on_each_pair's_order": {"agree": 0, "disagree": 2, "too_close_to_tell": 1}}, "RPBE against r²SCAN+rVV10": {"on_each_member's_sign": {"agree": 3, "disagree": 0}, "on_each_pair's_order": {"agree": 0, "disagree": 2, "too_close_to_tell": 1}, "mean_difference": 0.92, "mean_absolute_difference_as_percent_of_the_mean_size": 43.5, "mean_absolute_difference_in_changes_between_members_as_percent_of_their_mean_size": 221.1}, "rev-vdW-DF2 against r²SCAN+rVV10": {"on_each_member's_sign": {"agree": 3, "disagree": 0}, "on_each_pair's_order": {"agree": 3, "disagree": 0}, "mean_difference": 0.33, "mean_absolute_difference_as_percent_of_the_mean_size": 15.6, "mean_absolute_difference_in_changes_between_members_as_percent_of_their_mean_size": 47.4}, "HSE06 against r²SCAN+rVV10": {"on_each_member's_sign": {"agree": 3, "disagree": 0}, "on_each_pair's_order": {"agree": 2, "disagree": 0, "too_close_to_tell": 1}, "mean_difference": 0.343, "mean_absolute_difference_as_percent_of_the_mean_size": 16.2, "mean_absolute_difference_in_changes_between_members_as_percent_of_their_mean_size": 57.9}}}, {"quantity": "the rise of the vacuum level over the slab's inside, in eV", "methods_and_checks": ["r²SCAN+rVV10, on the lowest structures that a search on learned potentials and DFT's relaxations found. A mean or a change counts from the starting surface. RPBE, rev-vdW-DF2 and HSE06 are single points on the r²SCAN+rVV10 structures and lattice, and of those only rev-vdW-DF2 has dispersion. The cell keeps the untreated lattice, so a modified layer can be strained. Energies have no zero-point, thermal or spin–orbit terms, and none is a barrier. These values haven't been checked against measurements."], "members": [{"member": "F", "r²SCAN+rVV10": 1.12, "RPBE": 1.16, "rev-vdW-DF2": 1.13, "HSE06": 1.15}, {"member": "Cl", "r²SCAN+rVV10": 0.39, "RPBE": 0.47, "rev-vdW-DF2": 0.36, "HSE06": 0.37}, {"member": "Br", "r²SCAN+rVV10": 0.04, "RPBE": 0.09, "rev-vdW-DF2": -0.03, "HSE06": 0.0}], "agreement": {"margin": 0.03, "all methods": {"on_each_member's_sign": {"agree": 2, "disagree": 0, "too_close_to_tell": 1}, "on_each_pair's_order": {"agree": 3, "disagree": 0}}, "RPBE against r²SCAN+rVV10": {"on_each_member's_sign": {"agree": 3, "disagree": 0}, "on_each_pair's_order": {"agree": 3, "disagree": 0}, "mean_difference": 0.0567, "mean_absolute_difference_as_percent_of_the_mean_size": 11.0, "mean_absolute_difference_in_changes_between_members_as_percent_of_their_mean_size": 3.7}, "rev-vdW-DF2 against r²SCAN+rVV10": {"on_each_member's_sign": {"agree": 2, "disagree": 0, "too_close_to_tell": 1}, "on_each_pair's_order": {"agree": 3, "disagree": 0}, "mean_difference": -0.03, "mean_absolute_difference_as_percent_of_the_mean_size": 7.1, "mean_absolute_difference_in_changes_between_members_as_percent_of_their_mean_size": 7.4}, "HSE06 against r²SCAN+rVV10": {"on_each_member's_sign": {"agree": 2, "disagree": 0, "too_close_to_tell": 1}, "on_each_pair's_order": {"agree": 3, "disagree": 0}, "mean_difference": -0.01, "mean_absolute_difference_as_percent_of_the_mean_size": 5.8, "mean_absolute_difference_in_changes_between_members_as_percent_of_their_mean_size": 6.5}}}, {"quantity": "the energy to take off SnX₄(g), in eV", "methods_and_checks": ["r²SCAN+rVV10. Each value is one local removal from the lowest structure that a search found, with ligands from within 5 Å. What stays behind was only relaxed, so a value is an upper bound, and can jump by several eV between members with the atom that was within reach and how well its hole heals. All the methods share those structures, so their agreement doesn't make such a jump a trend in etching. None has been checked against a measurement. RPBE, rev-vdW-DF2 and HSE06 are single points on the r²SCAN+rVV10 structures and lattice, and of those only rev-vdW-DF2 has dispersion. The cell keeps the untreated lattice, so a modified layer can be strained. Energies have no zero-point, thermal or spin–orbit terms, and none is a barrier."], "members": [{"member": "F", "note": "Bonds cut: 5 Sn–O and 5 Sn–F. It had 1 of its 4 ligands, and took 3 from other atoms.", "r²SCAN+rVV10": 6.71, "RPBE": 3.3, "rev-vdW-DF2": 5.32, "HSE06": 5.34}, {"member": "Cl", "note": "Bonds cut: 4 Sn–O and 4 Sn–Cl. It had 2 of its 4 ligands, and took 2 from other atoms.", "r²SCAN+rVV10": 5.12, "RPBE": 1.17, "rev-vdW-DF2": 3.94, "HSE06": 3.36}, {"member": "Br", "note": "Bonds cut: 4 Sn–O and 4 Sn–Br. It had 2 of its 4 ligands, and took 2 from other atoms.", "r²SCAN+rVV10": 4.49, "RPBE": 0.24, "rev-vdW-DF2": 3.32, "HSE06": 2.55}], "agreement": {"margin": 0.03, "all methods": {"on_each_member's_sign": {"agree": 3, "disagree": 0}, "on_each_pair's_order": {"agree": 3, "disagree": 0}}, "RPBE against r²SCAN+rVV10": {"on_each_member's_sign": {"agree": 3, "disagree": 0}, "on_each_pair's_order": {"agree": 3, "disagree": 0}, "mean_difference": -3.87, "mean_absolute_difference_as_percent_of_the_mean_size": 71.1, "mean_absolute_difference_in_changes_between_members_as_percent_of_their_mean_size": 37.8}, "rev-vdW-DF2 against r²SCAN+rVV10": {"on_each_member's_sign": {"agree": 3, "disagree": 0}, "on_each_pair's_order": {"agree": 3, "disagree": 0}, "mean_difference": -1.25, "mean_absolute_difference_as_percent_of_the_mean_size": 22.9, "mean_absolute_difference_in_changes_between_members_as_percent_of_their_mean_size": 9.9}, "HSE06 against r²SCAN+rVV10": {"on_each_member's_sign": {"agree": 3, "disagree": 0}, "on_each_pair's_order": {"agree": 3, "disagree": 0}, "mean_difference": -1.69, "mean_absolute_difference_as_percent_of_the_mean_size": 31.1, "mean_absolute_difference_in_changes_between_members_as_percent_of_their_mean_size": 25.7}}}]}